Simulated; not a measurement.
{"material": "R-3m Ba₃V₂O₈(01-12) on Pbam PbZrO₃(100)", "family": "junctions of semiconductors and insulators", "design": {"substrate": "PbZrO3", "film": "Ba3V2O8", "fit": 1}, "method": "One abrupt interface between two stoichiometric slabs in vacuum, at 0 K, with the film strained to the substrate. Indices are on the axes of each space group's standard setting. Each crystal was relaxed beforehand in r²SCAN+rVV10 in VASP. The learned potential PET-MAD ranked its faces and endings, and with D3 chose the arrangement, and but for magnetic metals and some other magnets set the film's thinning and inner displacements and each slab's far face, which DFT holds as they are. r²SCAN+rVV10 in our DFT code (PAW, 480 eV, dipole correction) relaxed up to 6 Å on each side of the interface, and the same atoms of each slab alone, for up to three pairs of endings. The values are those of the pair with the highest work of separation less the cost of its two cuts, which is the potential's less what the bare slabs gain in DFT. Band edges are those of the unstrained bulk crystals in HSE06, plus any spin–orbit shift from r²SCAN in VASP, lined up by the atoms' potentials in each slab's middle, and followed to the interface along any field there.", "check_against_measurements": {"summary": "The valence offsets were compared with published measurements on 103 pairs, whatever face was measured, and the conduction offsets on 40, many of them derived from measured gaps. They were 0.91 and 0.93 eV off (root mean square). Half of the valence offsets were within 0.38 eV, but 19 missed by over 1 eV, and the worst by 3.9 eV. Sorted afterwards, those with a face that is said to be made neutral by a partly filled plane, or with a warning of a field, did no better than predicting no change, and those with a gap of over 6 eV were about 1.2 eV off. The work and the dipole are unchecked. About a fifth of the library was added after this comparison: most of its magnets, ordered alloys and semimetals, every crystal of over 24 atoms, and those with Pr, Nd or a noble gas.", "properties": {"valence offset": {"bar": "missed, with a mean error in a change of 0.92 eV, against a bar of 0.35 and 1.76 for predicting no change", "least_change_taken_as_resolved": "0.95 eV"}, "conduction offset": {"bar": "missed, with a mean error in a change of 0.70 eV, against a bar of 0.35 and 1.42 for predicting no change", "least_change_taken_as_resolved": "0.95 eV"}}}, "known_limit": "Our DFT code often warns that a k-mesh, which is shifted off Γ, lacks the crystal's symmetry. For 107 bulk crystals with that warning, the HSE06 gaps were within 0.1 eV of VASP's. Its effect on the slabs is untested.", "warnings": ["Only those faces of PbZrO₃ that have small cells were tried, so it may have one of lower energy.", "Nothing tests how far the two crystals would react in time, or whether this interface could be grown. Other faces, endings or oxygen contents can give very different values."], "caution": "Some of these results are doubtful; see the notes after them.", "substrate": {"formula": "PbZrO3", "space_group": "Pbam", "lattice_lengths_A": [5.88, 11.804, 8.193], "face": "(100)", "cells_in_the_ending": 1, "outer_planes_before_relaxing": "O₂, Pb₂Zr₂ at 0.4 Å, O₆ at 1.7 Å, O₂ at 1.9 Å (the cut goes through a plane of Pb₃Zr₄O₃, and leaves it partly filled, with Pb₂Zr₂O)", "on_the_relaxed_bare_face": "each element's outermost atom lies at a depth of 0.0 Å for O, 0.6 Å for Zr and 0.8 Å for Pb", "hse06_gap_eV": 3.53, "r2scan_rvv10_gap_without_spin_orbit_coupling_eV": 3.12, "spin_orbit_coupling_included": true, "bare_ionisation_energy_eV": 5.63, "bare_electron_affinity_eV": 2.1}, "film": {"formula": "Ba3V2O8", "space_group": "R-3m", "lattice_lengths_A": [5.751, 5.751, 21.286], "face": "(01-12)", "cells_in_the_ending": 1, "outer_planes_before_relaxing": "BaO, O at 0.5 Å, V at 1.2 Å, BaO₄ at 2.1 Å", "on_the_relaxed_bare_face": "each element's outermost atom lies at a depth of 0.0 Å for O, 0.6 Å for Ba and 1.3 Å for V", "note": "The lattice lengths are the unstrained crystal's, and the bare levels the strained film's.", "hse06_gap_eV": 5.34, "r2scan_rvv10_gap_without_spin_orbit_coupling_eV": 4.16, "spin_orbit_coupling_included": true, "bare_ionisation_energy_eV": 6.92, "bare_electron_affinity_eV": 1.58}, "fit": "2 cells of Ba₃V₂O₈(01-12) on 1 of PbZrO₃(100), with [01-1-1] along [001], in 96.7 Å² and 244 atoms; the film is strained by +4.6% and +2.6% in the plane and −2.2% along its normal", "values": {"valence_offset_eV": -1.35, "conduction_offset_eV": 0.46, "work_of_separation_J_per_m2": 0.86, "shortest_distance_across_A": 2.05, "interface_dipole_eV": -0.06, "alignment": "straddling (type I), with the lower conduction edge in PbZrO₃ and the higher valence edge in PbZrO₃"}, "standard_errors": {"valence_offset_eV": 0.19, "conduction_offset_eV": 0.19, "interface_dipole_eV": 0.24}, "definitions": {"valence_offset_eV": "The film's valence edge less the substrate's.", "conduction_offset_eV": "The film's conduction edge less the substrate's.", "work_of_separation_J_per_m2": "The energy to part the interface into two relaxed slabs, with the film still strained.", "shortest_distance_across_A": "The shortest distance between an atom of the substrate and one of the film.", "interface_dipole_eV": "How far joining raises the film's levels against the substrate's, from where a common vacuum level puts them.", "standard_errors": "Rough allowances for tied endings, a field in a slab, charge in r²SCAN's bands or a semimetal's gap on the k-mesh. They aren't statistical, and leave out the method's own error."}, "search": ["the learned potential PET-MAD, with D3's dispersion, relaxed 32 placings of 2 pairs of endings, and has a work of separation of 0.93 J/m² for this one", "PbZrO₃ ends, before relaxing and in one cell of its face, in O₂, Pb₂Zr₂ at 0.4 Å, O₆ at 1.7 Å, O₂ at 1.9 Å (the cut goes through a plane of Pb₃Zr₄O₃, and leaves it partly filled, with Pb₂Zr₂O)", "Ba₃V₂O₈ ends, before relaxing and in one cell of its face, in BaO, O at 0.5 Å, V at 1.2 Å, BaO₄ at 2.1 Å"], "other_endings": ["in the same DFT with PbZrO₃ ending in PbO₂, PbZr₂ at 0.4 Å, O₆ at 1.7 Å, O₂ at 1.9 Å (the cut goes through a plane of Pb₂Zr₄O₂, and leaves it partly filled, with PbZr₂O₂), which ranks 0.00 J/m² behind: valence offset −0.97 eV, conduction offset +0.84 eV, dipole +0.42 eV and work of separation 0.86 J/m², with a bare ionisation energy of 5.54 eV for PbZrO₃ and O–Zr nearest across (its joined cell's furthest atom, of Ba, moved 2.14 Å; less sure, for a rearranged joined cell)", "another pair of endings ties with the first, in this ranking or in the potential's alone, so its values could have come first"], "bonding": "shortest distance across 2.05 Å (O–Zr, the film's atom first); contacts within 1.17 times their covalent radii and 0.7 Å of both atoms' shortest: O–Zr 2.1 per nm² at 2.05–2.07 Å, V–O 1.0 per nm² at 2.37 Å, O–Pb 1.0 per nm² at 2.42 Å, Ba–O 5.2 per nm² at 2.58–3.02 Å, Ba–Pb 2.1 per nm² at 3.34–3.41 Å", "structure": {"cell_A": [[8.193, 0.0, 0.0], [0.0, 11.804, 0.0], [0.0, 0.0, 53.76]], "symbols": "O O Zr Zr Pb Pb O O O O O O O O O Pb Pb O Zr Zr Zr Zr O Pb Pb O O O O O O O O O O Pb Pb O Zr Zr Zr Zr O Pb Pb O O O O O O O O O O Pb Pb O Zr Zr Zr Zr O Pb Pb O O O O O O O O O O Pb Pb O Zr Zr Zr Zr O Pb Pb O O O O O O O O O O Pb Pb O Zr Zr Zr Zr O Pb Pb O O O O O O O O O O Pb Pb O Zr Zr Zr Zr O Pb Pb O O O O O O O O O Pb Pb Zr Zr O O O Ba O V O O Ba O O V O Ba O O Ba O V O O Ba O O V O Ba O O Ba O V O O Ba O O V O Ba O O Ba O V O O Ba O O V O Ba O O Ba O V O O Ba O O V O Ba O O Ba O V O O Ba O O V O Ba O O Ba O V O O Ba O O V O Ba O O Ba O V O O Ba O O V O Ba O", "substrate_atoms": 140, "positions_from_the_learned_potential_A": [[0.01, 1.43, 6.96], [4.1, 1.38, 7.02], [2.07, 1.3, 7.57], [6.13, 1.26, 7.56], [8.16, 4.05, 7.72], [4.18, 4.57, 7.78], [1.9, 2.95, 8.59], [6.3, 2.93, 8.54], [5.84, 5.67, 8.74], [2.52, 5.72, 8.76], [6.1, 11.78, 8.94], [2.06, 11.71, 8.85], [6.6, 8.8, 9.04], [1.73, 8.58, 9.27], [0.02, 4.57, 9.94], [3.66, 7.38, 9.91], [8.13, 7.49, 8.42], [4.12, 3.99, 10.16], [6.16, 10.19, 10.32], [1.99, 10.26, 10.34], [6.13, 4.52, 10.41], [2.07, 4.44, 10.38], [4.07, 9.98, 10.5], [8.17, 1.46, 10.66], [4.15, 1.39, 10.7], [8.19, 10.74, 10.77], [6.38, 2.8, 11.6], [1.81, 2.85, 11.65], [2.43, 0.03, 11.81], [5.75, 0.02, 11.83], [2.3, 5.98, 11.7], [5.98, 5.85, 11.87], [1.86, 9.05, 12.1], [6.35, 9.03, 12.07], [0.0, 1.11, 13.0], [4.1, 10.35, 13.01], [0.0, 10.28, 13.05], [4.1, 1.86, 13.14], [2.05, 7.37, 13.24], [6.14, 7.37, 13.24], [2.05, 1.47, 13.34], [6.14, 1.47, 13.34], [4.1, 7.76, 13.44], [0.0, 4.38, 13.53], [4.1, 4.45, 13.57], [0.0, 7.01, 13.58], [1.79, 3.09, 14.58], [6.41, 3.09, 14.58], [5.75, 5.9, 14.76], [2.44, 5.9, 14.76], [5.96, 0.0, 14.76], [2.23, 0.0, 14.76], [6.41, 8.72, 14.94], [1.79, 8.72, 14.94], [0.0, 4.79, 15.94], [4.1, 7.35, 15.95], [0.0, 7.42, 15.99], [4.1, 4.04, 16.08], [6.14, 10.34, 16.18], [2.05, 10.34, 16.18], [6.14, 4.43, 16.28], [2.05, 4.43, 16.28], [4.1, 9.95, 16.38], [0.0, 1.52, 16.47], [4.1, 1.45, 16.51], [0.0, 10.69, 16.52], [6.41, 2.82, 17.52], [1.79, 2.82, 17.52], [2.44, 0.0, 17.7], [5.75, 0.0, 17.7], [2.23, 5.9, 17.7], [5.96, 5.9, 17.7], [1.79, 8.99, 17.88], [6.41, 8.99, 17.88], [0.0, 1.11, 18.88], [4.1, 10.35, 18.89], [0.0, 10.28, 18.93], [4.1, 1.86, 19.02], [2.05, 7.37, 19.12], [6.14, 7.37, 19.12], [2.05, 1.47, 19.22], [6.14, 1.47, 19.22], [4.1, 7.76, 19.32], [0.0, 4.38, 19.41], [4.1, 4.45, 19.45], [0.0, 7.01, 19.46], [1.79, 3.09, 20.46], [6.41, 3.09, 20.46], [5.75, 5.9, 20.64], [2.44, 5.9, 20.64], [5.96, 0.0, 20.64], [2.23, 0.0, 20.64], [6.41, 8.72, 20.82], [1.79, 8.72, 20.82], [0.0, 4.79, 21.82], [4.1, 7.35, 21.83], [0.0, 7.42, 21.87], [4.1, 4.04, 21.96], [6.14, 10.34, 22.06], [2.05, 10.34, 22.06], [6.14, 4.43, 22.16], [2.05, 4.43, 22.16], [4.1, 9.95, 22.26], [0.04, 1.5, 22.42], [4.12, 1.44, 22.41], [8.19, 10.6, 22.41], [6.47, 2.81, 23.37], [1.67, 2.98, 23.56], [2.44, 0.09, 23.51], [5.75, 0.02, 23.55], [2.2, 6.02, 23.43], [5.99, 5.94, 23.57], [1.9, 9.1, 23.84], [6.28, 9.02, 23.83], [0.01, 1.03, 24.7], [4.07, 10.37, 24.73], [8.16, 10.21, 24.79], [4.11, 1.92, 24.9], [2.09, 7.3, 24.9], [6.13, 7.29, 25.04], [2.08, 1.52, 25.16], [6.15, 1.52, 25.05], [4.08, 7.74, 25.33], [0.31, 4.3, 25.35], [4.68, 4.14, 26.86], [0.01, 7.34, 25.18], [1.39, 2.78, 26.54], [6.57, 3.04, 26.36], [5.99, 6.04, 26.75], [1.93, 5.99, 26.45], [6.05, 0.17, 26.62], [2.38, 11.78, 26.46], [6.56, 8.71, 26.84], [1.81, 8.69, 26.92], [3.89, 7.57, 27.6], [0.22, 7.15, 27.47], [6.27, 10.41, 27.79], [2.03, 10.47, 27.84], [4.17, 9.8, 27.84], [0.08, 10.91, 28.17], [0.35, 11.67, 46.8], [7.75, 3.32, 46.17], [3.01, 11.5, 46.01], [1.46, 0.13, 45.55], [5.98, 1.85, 44.74], [6.08, 4.8, 44.7], [3.66, 3.48, 44.5], [1.07, 4.82, 44.34], [1.35, 1.75, 44.87], [5.82, 0.38, 43.85], [4.29, 6.19, 43.09], [7.58, 3.31, 42.71], [7.02, 0.44, 42.63], [2.36, 3.26, 42.19], [1.76, 0.38, 42.1], [5.12, 3.29, 41.77], [3.6, 3.29, 41.01], [0.01, 4.73, 40.37], [8.15, 1.94, 40.38], [5.81, 0.35, 40.19], [3.42, 1.89, 40.01], [3.46, 4.67, 40.0], [8.02, 3.33, 39.37], [6.49, 3.3, 38.6], [1.65, 6.24, 38.36], [1.06, 3.36, 38.19], [4.57, 0.28, 37.78], [3.98, 3.33, 37.61], [7.33, 0.38, 37.38], [5.81, 0.34, 36.6], [2.22, 1.78, 35.96], [2.17, 4.89, 35.97], [8.02, 3.3, 35.78], [5.63, 4.84, 35.6], [5.66, 1.72, 35.59], [2.03, 0.38, 34.96], [0.52, 6.21, 34.18], [3.96, 3.22, 33.96], [3.3, 0.42, 33.82], [6.84, 3.34, 33.28], [6.3, 0.3, 32.71], [1.41, 3.38, 32.83], [8.06, 3.39, 32.09], [4.5, 4.97, 31.42], [4.38, 2.17, 31.45], [1.99, 0.61, 31.58], [7.92, 2.0, 31.09], [7.85, 4.87, 31.23], [4.22, 3.55, 30.44], [2.66, 3.66, 29.89], [6.18, 6.25, 29.8], [5.38, 3.71, 29.1], [0.35, 5.77, 46.8], [7.75, 9.22, 46.17], [3.01, 5.6, 46.01], [1.46, 6.03, 45.55], [5.98, 7.75, 44.74], [6.08, 10.7, 44.7], [3.66, 9.38, 44.5], [1.07, 10.72, 44.34], [1.35, 7.65, 44.87], [5.82, 6.28, 43.85], [4.29, 0.29, 43.09], [7.58, 9.21, 42.71], [7.02, 6.35, 42.63], [2.36, 9.16, 42.19], [1.76, 6.29, 42.1], [5.12, 9.19, 41.77], [3.6, 9.19, 41.01], [0.01, 10.63, 40.37], [8.15, 7.84, 40.38], [5.81, 6.25, 40.19], [3.42, 7.79, 40.01], [3.46, 10.58, 40.0], [8.02, 9.23, 39.37], [6.49, 9.2, 38.6], [1.65, 0.34, 38.36], [1.06, 9.27, 38.19], [4.57, 6.19, 37.78], [3.98, 9.23, 37.61], [7.33, 6.29, 37.38], [5.81, 6.24, 36.6], [2.22, 7.68, 35.96], [2.17, 10.8, 35.97], [8.02, 9.2, 35.78], [5.63, 10.74, 35.6], [5.66, 7.62, 35.59], [2.03, 6.28, 34.96], [0.55, 0.42, 34.12], [3.85, 9.24, 34.05], [3.3, 6.28, 33.79], [6.86, 8.95, 33.24], [6.25, 6.22, 33.32], [1.46, 8.79, 32.93], [8.17, 9.08, 32.12], [4.23, 10.52, 31.87], [4.28, 8.26, 30.38], [1.95, 6.2, 31.54], [7.98, 7.79, 30.95], [8.17, 10.66, 31.53], [4.25, 9.96, 30.29], [2.7, 10.71, 29.76], [7.81, 1.97, 28.36], [5.76, 10.67, 29.78]], "relaxed_positions_A": [[0.01, 1.43, 6.96], [4.1, 1.38, 7.02], [2.07, 1.3, 7.57], [6.13, 1.26, 7.56], [8.16, 4.05, 7.72], [4.18, 4.57, 7.78], [1.9, 2.95, 8.59], [6.3, 2.93, 8.54], [5.84, 5.67, 8.74], [2.52, 5.72, 8.76], [6.1, 11.78, 8.94], [2.06, 11.71, 8.85], [6.6, 8.8, 9.04], [1.73, 8.58, 9.27], [0.02, 4.57, 9.94], [3.66, 7.38, 9.91], [8.13, 7.49, 8.42], [4.12, 3.99, 10.16], [6.16, 10.19, 10.32], [1.99, 10.26, 10.34], [6.13, 4.52, 10.41], [2.07, 4.44, 10.38], [4.07, 9.98, 10.5], [8.17, 1.46, 10.66], [4.15, 1.39, 10.7], [8.19, 10.74, 10.77], [6.38, 2.8, 11.6], [1.81, 2.85, 11.65], [2.43, 0.03, 11.81], [5.75, 0.02, 11.83], [2.3, 5.98, 11.7], [5.98, 5.85, 11.87], [1.86, 9.05, 12.1], [6.35, 9.03, 12.07], [0.0, 1.11, 13.0], [4.1, 10.35, 13.01], [0.0, 10.28, 13.05], [4.1, 1.86, 13.14], [2.05, 7.37, 13.24], [6.14, 7.37, 13.24], [2.05, 1.47, 13.34], [6.14, 1.47, 13.34], [4.1, 7.76, 13.44], [0.0, 4.38, 13.53], [4.1, 4.45, 13.57], [0.0, 7.01, 13.58], [1.79, 3.09, 14.58], [6.41, 3.09, 14.58], [5.75, 5.9, 14.76], [2.44, 5.9, 14.76], [5.96, 0.0, 14.76], [2.23, 0.0, 14.76], [6.41, 8.72, 14.94], [1.79, 8.72, 14.94], [0.0, 4.79, 15.94], [4.1, 7.35, 15.95], [0.0, 7.42, 15.99], [4.1, 4.04, 16.08], [6.14, 10.34, 16.18], [2.05, 10.34, 16.18], [6.14, 4.43, 16.28], [2.05, 4.43, 16.28], [4.1, 9.95, 16.38], [0.0, 1.52, 16.47], [4.1, 1.45, 16.51], [0.0, 10.69, 16.52], [6.41, 2.82, 17.52], [1.79, 2.82, 17.52], [2.44, 0.0, 17.7], [5.75, 0.0, 17.7], [2.23, 5.9, 17.7], [5.96, 5.9, 17.7], [1.79, 8.99, 17.88], [6.41, 8.99, 17.88], [0.0, 1.11, 18.88], [4.1, 10.35, 18.89], [0.0, 10.28, 18.93], [4.1, 1.86, 19.02], [2.05, 7.37, 19.12], [6.14, 7.37, 19.12], [2.05, 1.47, 19.22], [6.14, 1.47, 19.22], [4.1, 7.76, 19.32], [0.0, 4.38, 19.41], [4.1, 4.45, 19.45], [0.0, 7.01, 19.46], [1.79, 3.09, 20.46], [6.41, 3.09, 20.46], [5.75, 5.9, 20.64], [2.44, 5.9, 20.64], [5.96, 0.0, 20.64], [2.23, 0.0, 20.64], [6.41, 8.72, 20.82], [1.79, 8.72, 20.82], [0.0, 4.79, 21.82], [4.1, 7.35, 21.83], [0.0, 7.42, 21.87], [4.1, 4.04, 21.96], [6.14, 10.34, 22.06], [2.05, 10.34, 22.06], [6.14, 4.43, 22.16], [2.05, 4.43, 22.16], [4.1, 9.95, 22.26], [0.04, 1.5, 22.41], [4.11, 1.43, 22.39], [8.19, 10.6, 22.43], [6.49, 2.81, 23.38], [1.66, 2.97, 23.56], [2.45, 0.09, 23.52], [5.74, 0.02, 23.56], [2.21, 6.02, 23.43], [5.99, 5.94, 23.58], [1.9, 9.1, 23.85], [6.27, 9.02, 23.85], [0.01, 1.01, 24.71], [4.07, 10.36, 24.72], [8.16, 10.24, 24.79], [4.12, 1.94, 24.9], [2.09, 7.31, 24.89], [6.13, 7.29, 25.04], [2.09, 1.52, 25.15], [6.14, 1.51, 25.04], [4.08, 7.74, 25.35], [0.29, 4.28, 25.33], [4.68, 4.13, 26.8], [0.0, 7.33, 25.19], [1.38, 2.78, 26.54], [6.58, 3.04, 26.35], [5.98, 6.03, 26.77], [1.97, 6.01, 26.47], [6.05, 0.17, 26.63], [2.38, 11.79, 26.47], [6.56, 8.71, 26.87], [1.81, 8.7, 26.91], [3.86, 7.54, 27.59], [0.24, 7.16, 27.46], [6.26, 10.41, 27.8], [2.03, 10.47, 27.84], [4.17, 9.78, 27.9], [0.08, 10.92, 28.17], [0.35, 11.69, 46.78], [7.76, 3.34, 46.14], [3.01, 11.52, 45.99], [1.46, 0.14, 45.53], [5.99, 1.87, 44.72], [6.08, 4.82, 44.68], [3.66, 3.49, 44.48], [1.07, 4.84, 44.32], [1.35, 1.77, 44.84], [5.82, 0.39, 43.83], [4.29, 6.21, 43.06], [7.58, 3.33, 42.68], [7.03, 0.46, 42.6], [2.36, 3.28, 42.17], [1.76, 0.4, 42.07], [5.12, 3.31, 41.75], [3.6, 3.3, 40.99], [0.02, 4.74, 40.35], [8.15, 1.96, 40.36], [5.81, 0.37, 40.16], [3.42, 1.91, 39.98], [3.46, 4.69, 39.98], [8.02, 3.35, 39.34], [6.49, 3.31, 38.57], [1.65, 6.26, 38.34], [1.06, 3.38, 38.16], [4.57, 0.3, 37.75], [3.98, 3.34, 37.58], [7.33, 0.4, 37.35], [5.81, 0.35, 36.58], [2.22, 1.79, 35.94], [2.17, 4.91, 35.95], [8.02, 3.32, 35.75], [5.63, 4.86, 35.57], [5.66, 1.74, 35.57], [2.03, 0.39, 34.93], [0.51, 6.23, 34.18], [3.96, 3.24, 33.93], [3.31, 0.45, 33.8], [6.82, 3.37, 33.27], [6.29, 0.3, 32.64], [1.39, 3.4, 32.83], [8.05, 3.41, 32.08], [4.51, 4.97, 31.41], [4.4, 2.16, 31.45], [2.0, 0.64, 31.55], [7.91, 2.01, 31.08], [7.85, 4.88, 31.2], [4.22, 3.54, 30.44], [2.65, 3.64, 29.92], [6.17, 6.25, 29.74], [5.36, 3.71, 29.09], [0.35, 5.79, 46.78], [7.76, 9.24, 46.14], [3.01, 5.62, 45.99], [1.46, 6.05, 45.53], [5.99, 7.77, 44.72], [6.08, 10.72, 44.68], [3.66, 9.4, 44.48], [1.07, 10.74, 44.32], [1.35, 7.67, 44.84], [5.82, 6.3, 43.83], [4.29, 0.3, 43.06], [7.58, 9.23, 42.68], [7.03, 6.36, 42.6], [2.36, 9.18, 42.17], [1.76, 6.3, 42.07], [5.12, 9.21, 41.75], [3.6, 9.21, 40.99], [0.02, 10.65, 40.35], [8.15, 7.86, 40.36], [5.81, 6.27, 40.16], [3.42, 7.81, 39.98], [3.46, 10.59, 39.98], [8.02, 9.25, 39.34], [6.49, 9.22, 38.57], [1.65, 0.36, 38.34], [1.06, 9.28, 38.16], [4.57, 6.2, 37.75], [3.98, 9.25, 37.58], [7.33, 6.3, 37.35], [5.81, 6.26, 36.58], [2.22, 7.7, 35.94], [2.17, 10.81, 35.95], [8.02, 9.22, 35.75], [5.63, 10.76, 35.57], [5.66, 7.64, 35.57], [2.03, 6.3, 34.93], [0.55, 0.44, 34.11], [3.85, 9.26, 34.01], [3.29, 6.3, 33.76], [6.84, 9.0, 33.23], [6.26, 6.25, 33.27], [1.44, 8.82, 32.97], [8.16, 9.09, 32.12], [4.2, 10.55, 31.85], [4.27, 8.26, 30.4], [1.96, 6.2, 31.48], [7.96, 7.79, 30.98], [8.18, 10.66, 31.5], [4.24, 9.97, 30.26], [2.67, 10.72, 29.77], [7.82, 1.94, 28.33], [5.77, 10.69, 29.8]], "largest_force_eV_per_A": 0.066}, "notes_on_the_results": {"warnings": ["PbZrO₃'s bare levels, and so the dipole, are those of its partly filled plane, and may be far from a real surface's. So may the line-up, where the crystals hardly bond.", "In the slab of Ba₃V₂O₈, the elements' potentials have shifted from the bulk's by amounts that differ by 0.28 eV, and their mean places its edges.", "The joined cell has rearranged, moving an atom of Pb in PbZrO₃ by 1.6 Å and an atom of Ba in Ba₃V₂O₈ by 2.6 Å, and another search could end elsewhere.", "The crystals have begun to react or mix, and the values include that. These atoms have lost at least half of their shortest bonds to their own crystal, and are bonded to the other: 1 Ba of Ba₃V₂O₈ (from O to O)."]}, "run_times": ["structure search with the learned potential PET-MAD and D3 (244 atoms): 1,024 s on 16 vCPUs (AMD EPYC).", "r²SCAN+rVV10 potentials and edges of a bulk crystal in our DFT code, 2 runs (13 to 40 atoms): 6 to 16 s each on 16 vCPUs (AMD EPYC, Intel Xeon).", "HSE06 band edges of a bulk crystal in our DFT code (40 atoms): 50 s on 60 vCPUs (AMD EPYC).", "HSE06 band edges of a bulk crystal in our DFT code (13 atoms): 21 s on 16 vCPUs (AMD EPYC).", "r²SCAN+rVV10 relaxation of a slab in our DFT code, 5 runs (104 to 244 atoms): 98 to 929 s each on 16 vCPUs (AMD EPYC, Intel Xeon).", "r²SCAN+rVV10 single point of a slab in our DFT code, 5 runs (104 to 244 atoms): 63 to 576 s each on 16 vCPUs (AMD EPYC, Intel Xeon)."]}